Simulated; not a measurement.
{"property": "how strain changes a point defect's energies", "host": "bixbyite Y2O3", "formula": "Y2O3", "defect": "Ca on a site of Y paired with Si on a site of Y", "symbol": "Ca_Y–Si_Y", "method": "Plane-wave PAW DFT, in a supercell of 160 sites with one k-point away from Γ, Gaussian smearing of 0.01 eV and no symmetry, at 0 K and without vibrations, dispersion or spin–orbit coupling. Each charge starts from its own lowest site, structure and spin, which a search of many sites, rebonded shapes and random moves had found in r²SCAN and HSE06, without strain and with an older build. HSE06 relaxed the atoms to 0.005 eV/Å without strain, and to 0.01 at each strain of the series. DD-r²SCAN and r²SCAN each moved the atoms again, without strain. Each method has its own lattice and elastic constants, and its cutoff's middle is 510 eV in HSE06, 570 eV in DD-r²SCAN and 570 eV in r²SCAN. DD-r²SCAN is a dielectric-dependent global hybrid on r²SCAN, whose 26.7% of exact exchange is the inverse of r²SCAN's optical permittivity. Each relaxed cell was searched for lower electronic states, with an open shell's net spin held. A strained one starts from the unstrained structure and magnetic order, so another form may come lower under strain. Dipoles come from the stress less the perfect supercell's, averaged over the defect's own symmetry. Charged formation energies have Kumagai and Oba's correction, with r²SCAN's static permittivity and its slope in the strain. Their dipoles take the band edge's own slope, in place of the program's estimated offset.", "known_error": "Against measurements, and as a share of their mean size, HSE06 missed the volumes of 12 dopants in Si, Ge, GaAs and diamond by 20% on average, the pressure shifts of 16 levels in Si, Ge, GaAs and InP by 19%, and the traceless dipoles of 6 defects in Si and diamond by 26%, with every clear sign right. Most of those levels' shifts are largely the band's own. No other host was checked, and so no oxide or nitride.", "definitions": "Strain and stress are positive in tension. The conventional cell's a lies along x and its b in the plane of x and y, and tensors are listed as xx, yy, zz, yz, xz and xy. The elastic dipole is minus the formation energy's slope in the strain, with the atoms' chemical potentials fixed. The relaxation volume is that energy's slope in the pressure, where 1 Å³ is 6.24 meV/GPa. It's the crystal's change of volume at a fixed number of sites. An atom's listed neighbours are only its nearest, and may leave out bonds that are over about a tenth longer. A charged defect's values depend on where its electrons go, and have the Fermi level tied to the valence band's top unless they name the conduction band. Where a strain splits either edge, dipoles and slopes take its mean, while the series takes the highest valence state and the lowest conduction one. Under biaxial strain the crystal is a film on the named plane with a free face, and under uniaxial stress a bar along the named direction with free sides, both by linear elasticity. Slopes are for the printed orientation under each equivalent plane or direction. The series takes at each sign the one that lowers the energy most, as if the defect could turn. Each charge is oriented and turned by itself, so the difference of two charges' printed slopes needn't be a level's. The values hold only for the printed form and its copies under the host's symmetry. Any form on an unlike site or along an unlike bond wasn't strained, though it can lie close in energy and have slopes of the other sign.", "notes": ["At the charge -2: In the search this pair lay above its separated parts at every Fermi level, so it isn't bound, and would last only while they can't move.", "By the search it can also take the charge +2, at which it wasn't strained.", "All the methods share a supercell and k-point that needn't have the host's symmetry. Where an unpaired electron has nearly equal orbitals to choose from, that can pick one or turn the dipole."], "host_crystal": {"space_group": "Ia-3", "a_b_c_Å": {"HSE06": [10.587, 10.587, 10.587], "DD-r²SCAN": [10.566, 10.566, 10.566], "r²SCAN": [10.609, 10.609, 10.609]}, "volume_per_atom_Å3": {"HSE06": 14.83, "DD-r²SCAN": 14.75, "r²SCAN": 14.93}, "bulk_modulus_GPa": {"HSE06": 149, "DD-r²SCAN": 156, "r²SCAN": 149}, "elastic_constants_in_HSE06_GPa": {"C11": 226, "C12": 110, "C44": 76}, "band_gap_eV": {"HSE06": 5.69, "DD-r²SCAN": 6.87, "r²SCAN": 4.67}, "gap_under_pressure_meV_per_GPa": {"HSE06": 28.9, "DD-r²SCAN": 29.2, "r²SCAN": 27.2}, "dipole_to_add_per_unit_charge_for_the_conduction_band_in_HSE06_eV": [4.3, 4.3, 4.3, 0.0, 0.0, 0.0]}, "states": [{"charge": 1, "net_spin_μB": 1, "structure_in_HSE06": {"point_group_within_0.04_Å": "1", "in_words": "One Ca has 5 O at 2.32 to 2.37 Å and 1 O at 2.68 Å, and lies on a site of Y, which in the perfect crystal has 6 neighbours at a mean 2.28 Å. One Si has 4 O at 1.66 to 1.69 Å, and lies 0.38 Å from a site of Y, which in the perfect crystal has 6 neighbours at a mean 2.28 Å. The host's other largest moves are O by 0.83 Å, O by 0.73 Å, O by 0.44 Å and O by 0.43 Å. The largest moments, in μB, are 0.80 on O.", "nearest_atoms_Å": ["Ca -1.35 -1.32 0.01", "Si 1.34 1.32 -0.01", "O 0.53 0.29 -1.02", "O 2.38 2.33 -0.87", "O 0.44 2.28 1.03", "O 2.36 0.34 0.93", "O -2.41 -2.70 -1.52", "O -2.69 0.25 -1.07", "O -2.85 -2.39 1.41", "O -0.46 -0.12 1.83", "O 0.10 -2.84 1.11", "O -0.49 2.90 -1.75"]}, "Bader_charges_and_volumes_in_HSE06": "Ca +1.60 e and 12.5 Å³; Si +3.27 e and 3.1 Å³; the perfect host's O -1.49 e and 16.2 Å³; the perfect host's Y +2.23 e and 12.8 Å³", "elastic_dipole_eV": {"HSE06": [-9.2, -5.8, -7.5, -0.8, 1.5, -1.3], "DD-r²SCAN": [-10.4, -6.9, -8.8, -0.9, 1.4, -1.2], "r²SCAN": [-9.9, -6.7, -8.3, -1.0, 1.3, -1.3]}, "relaxation_volume_Å3": {"HSE06": -8.0, "DD-r²SCAN": -8.9, "r²SCAN": -8.9}, "relaxation_volume_with_the_Fermi_level_at_the_conduction_band_Å3": {"HSE06": -3.4, "DD-r²SCAN": -4.2, "r²SCAN": -4.6}, "slopes_of_the_formation_energy": {"meV_per_%_of_biaxial_strain": {"(0 0 1)": {"HSE06": 76, "DD-r²SCAN": 84, "r²SCAN": 82}, "(0 1 0)": {"HSE06": 110, "DD-r²SCAN": 123, "r²SCAN": 115}, "(1 0 0)": {"HSE06": 43, "DD-r²SCAN": 54, "r²SCAN": 51}}, "meV_per_%_of_strain_under_uniaxial_stress": {"[1 1 0]": {"HSE06": 46, "DD-r²SCAN": 49, "r²SCAN": 48}, "[1 -1 0]": {"HSE06": 15, "DD-r²SCAN": 19, "r²SCAN": 18}, "[1 0 -1]": {"HSE06": 62, "DD-r²SCAN": 67, "r²SCAN": 62}, "[1 0 1], [0 1 1]": {"HSE06": 26, "DD-r²SCAN": 33, "r²SCAN": 31}, "[0 1 -1]": {"HSE06": 8, "DD-r²SCAN": 11, "r²SCAN": 9}}}}, {"charge": 0, "net_spin_μB": 0, "structure_in_HSE06": {"point_group_within_0.1_Å": "1", "in_words": "One Si has 4 O at 1.66 to 1.69 Å, and lies 0.34 Å from a site of Y, which in the perfect crystal has 6 neighbours at a mean 2.28 Å. One Ca has 5 O at 2.26 to 2.39 Å, and lies on a site of Y, which in the perfect crystal has 6 neighbours at a mean 2.28 Å. The host's other largest moves are O by 0.79 Å, O by 0.70 Å, O by 0.48 Å and O by 0.47 Å.", "nearest_atoms_Å": ["Si 1.50 0.03 -1.32", "Ca -1.51 -0.03 1.32", "O 0.55 0.92 -0.29", "O 0.57 -1.01 -2.28", "O 2.41 -1.02 -0.36", "O 2.51 0.85 -2.39", "O 0.12 -1.15 2.42", "O -2.40 -1.67 -0.07", "O -2.71 1.30 -0.20", "O -2.36 1.67 2.75", "O -2.82 -1.28 2.88", "O 3.28 1.84 0.25", "O -0.31 1.84 -2.87"]}, "Bader_charges_and_volumes_in_HSE06": "Si +3.26 e and 3.1 Å³; Ca +1.59 e and 12.6 Å³", "elastic_dipole_eV": {"HSE06": [-7.1, -11.8, -7.8, -0.3, 1.2, -0.2], "DD-r²SCAN": [-8.3, -13.1, -9.0, -0.2, 1.4, -0.1], "r²SCAN": [-8.0, -12.4, -8.5, -0.2, 1.3, -0.1]}, "relaxation_volume_Å3": {"HSE06": -9.6, "DD-r²SCAN": -10.4, "r²SCAN": -10.4}, "slopes_of_the_formation_energy": {"meV_per_%_of_biaxial_strain": {"(0 0 1)": {"HSE06": 112, "DD-r²SCAN": 124, "r²SCAN": 118}, "(0 1 0)": {"HSE06": 35, "DD-r²SCAN": 42, "r²SCAN": 40}, "(1 0 0)": {"HSE06": 126, "DD-r²SCAN": 138, "r²SCAN": 129}}, "meV_per_%_of_strain_under_uniaxial_stress": {"[1 1 0], [0 1 -1]": {"HSE06": 47, "DD-r²SCAN": 52, "r²SCAN": 49}, "[1 -1 0]": {"HSE06": 43, "DD-r²SCAN": 49, "r²SCAN": 46}, "[1 0 -1]": {"HSE06": 29, "DD-r²SCAN": 33, "r²SCAN": 32}, "[1 0 1]": {"HSE06": -1, "DD-r²SCAN": 1, "r²SCAN": 0}, "[0 1 1]": {"HSE06": 54, "DD-r²SCAN": 58, "r²SCAN": 54}}}}, {"charge": -2, "net_spin_μB": 0, "structure_in_HSE06": {"point_group_within_0.1_Å": "1", "in_words": "One Si lies between the sites, with 3 O at 1.68 to 1.70 Å. One Ca has 6 O at 2.26 to 2.55 Å, and lies on a site of Y, which in the perfect crystal has 6 neighbours at a mean 2.28 Å. A site of Y, which in the perfect crystal has 6 neighbours at a mean 2.28 Å, is empty, with 1 O at 1.75 Å, 2 O at 1.94 to 1.99 Å and 3 O at 2.64 to 2.77 Å from its middle. The host's other largest moves are O by 0.54 Å, O by 0.45 Å, O by 0.43 Å and O by 0.39 Å.", "nearest_atoms_Å": ["Si -0.43 -0.49 -1.42", "Ca 1.49 0.29 1.85", "O 0.13 -0.96 0.10", "O -0.02 1.09 -1.87", "O -2.07 -0.70 -1.82", "O 0.37 2.05 0.98", "O 0.03 -0.90 3.25", "O 3.14 1.27 0.45", "O 2.70 1.61 3.41", "O 2.98 -1.32 2.96", "O -2.95 1.75 0.58", "O -2.61 -1.53 1.08"]}, "Bader_charges_and_volumes_in_HSE06": "Si +1.92 e and 10.1 Å³; Ca +1.60 e and 12.4 Å³", "elastic_dipole_eV": {"HSE06": [2.8, 4.4, 4.8, 5.3, -6.3, -4.9], "DD-r²SCAN": [2.2, 3.6, 4.1, 5.4, -6.6, -5.3], "r²SCAN": [2.1, 3.5, 3.9, 5.1, -6.1, -5.0]}, "relaxation_volume_Å3": {"HSE06": 4.3, "DD-r²SCAN": 3.4, "r²SCAN": 3.4}, "relaxation_volume_with_the_Fermi_level_at_the_conduction_band_Å3": {"HSE06": -5.0, "DD-r²SCAN": -5.9, "r²SCAN": -5.3}, "slopes_of_the_formation_energy": {"meV_per_%_of_biaxial_strain": {"(0 0 1)": {"HSE06": -26, "DD-r²SCAN": -17, "r²SCAN": -17}, "(0 1 0)": {"HSE06": -33, "DD-r²SCAN": -26, "r²SCAN": -24}, "(1 0 0)": {"HSE06": -64, "DD-r²SCAN": -56, "r²SCAN": -52}}, "meV_per_%_of_strain_under_uniaxial_stress": {"[1 1 0]": {"HSE06": 49, "DD-r²SCAN": 56, "r²SCAN": 53}, "[1 -1 0]": {"HSE06": -69, "DD-r²SCAN": -70, "r²SCAN": -66}, "[1 0 -1], [0 1 1]": {"HSE06": -88, "DD-r²SCAN": -88, "r²SCAN": -82}, "[1 0 1]": {"HSE06": 62, "DD-r²SCAN": 68, "r²SCAN": 63}, "[0 1 -1]": {"HSE06": 37, "DD-r²SCAN": 42, "r²SCAN": 40}}}}], "levels": [{"transition": "(+1/0)", "notes": ["These charges' lowest forms are different centres, on unlike sites, along unlike axes or with their parts exchanged. So this level and its shifts hold only if the defect can move from one to the other."], "above_the_valence_band_eV": {"HSE06": 1.06, "DD-r²SCAN": 1.83, "r²SCAN": 0.36}, "growth_of_its_distance_from_the_valence_band_meV_per_GPa": {"HSE06": -10, "DD-r²SCAN": -9, "r²SCAN": -9}, "growth_of_its_distance_from_the_conduction_band_meV_per_GPa": {"HSE06": 39, "DD-r²SCAN": 38, "r²SCAN": 36}}, {"transition": "(0/-2)", "notes": ["These charges' lowest forms are different centres, on unlike sites, along unlike axes or with their parts exchanged. So this level and its shifts hold only if the defect can move from one to the other."], "above_the_valence_band_eV": {"HSE06": 5.01, "DD-r²SCAN": 5.85, "r²SCAN": 4.24}, "growth_of_its_distance_from_the_valence_band_meV_per_GPa": {"HSE06": 43, "DD-r²SCAN": 43, "r²SCAN": 43}, "growth_of_its_distance_from_the_conduction_band_meV_per_GPa": {"HSE06": -14, "DD-r²SCAN": -14, "r²SCAN": -16}}], "agreement_of_the_methods": "Each of the defect's volumes and slopes has 3 methods. Of the 32 that aren't close to zero, they agree on every sign, and their range is a median 11% of the largest size. They agree on the order of the charges' volumes.", "series_in_HSE06": {"hydrostatic_pressure": {"volume_change_%": [-1.5, 0.0, 1.5], "pressure_GPa": [2.31, 0.0, -2.16], "band_gap_eV": [5.75, 5.685, 5.621], "charge_+1": {"change_in_formation_energy_meV": [-120, 0, 101], "the_same_at_the_conduction_band_meV": [-56, 0, 37], "mean_distance_from_Ca_to_its_5_nearest_O_Å": [2.324, 2.339, 2.353], "mean_distance_from_Si_to_its_4_nearest_O_Å": [1.675, 1.677, 1.679]}, "charge_0": {"change_in_formation_energy_meV": [-143, 0, 125], "mean_distance_from_Si_to_its_4_nearest_O_Å": [1.679, 1.681, 1.684], "mean_distance_from_Ca_to_its_5_nearest_O_Å": [2.331, 2.343, 2.355]}, "charge_-2": {"change_in_formation_energy_meV": [51, 0, -64], "mean_distance_from_Si_to_its_3_nearest_O_Å": [1.69, 1.694, 1.697], "mean_distance_from_Ca_to_its_5_nearest_O_Å": [2.347, 2.363, 2.379]}, "(+1/0)_between_different_centres_above_the_valence_band_eV": [1.033, 1.056, 1.08], "(0/-2)_between_different_centres_above_the_valence_band_eV": [5.106, 5.009, 4.915]}, "biaxial_strain_on_(0 0 1)_unless_another_is_named": {"strain_%": [-2.0, -1.0, 0.0, 1.0, 2.0], "stress_GPa": [-4.82, -2.34, 0.0, 2.22, 4.31], "volume_change_per_unit_strain": 1.02, "band_gap_eV": [5.732, 5.714, 5.685, 5.617, 5.537], "rise_of_the_valence_top_beyond_its_mean_slope_meV": [33, 13, 0, 23, 56], "charge_+1": {"plane": ["(0 1 0)", "(0 1 0)", null, "(1 0 0)", "(1 0 0)"], "change_in_formation_energy_meV": [-255, -113, 0, 50, 81], "the_same_at_the_conduction_band_meV": [-208, -84, 0, -19, -67], "mean_distance_from_Ca_to_its_5_nearest_O_Å": [2.309, 2.323, 2.339, 2.348, 2.358], "mean_distance_from_Si_to_its_4_nearest_O_Å": [1.672, 1.675, 1.677, 1.678, 1.68]}, "charge_0": {"plane": ["(1 0 0)", "(1 0 0)", null, "(0 1 0)", "(0 1 0)"], "change_in_formation_energy_meV": [-307, -140, 0, 23, 23], "mean_distance_from_Si_to_its_4_nearest_O_Å": [1.677, 1.679, 1.681, 1.683, 1.683], "mean_distance_from_Ca_to_its_5_nearest_O_Å": [2.322, 2.332, 2.343, 2.349, 2.357]}, "charge_-2": {"plane": ["(0 0 1)", "(0 0 1)", null, "(1 0 0)", "(1 0 0)"], "change_in_formation_energy_meV": [-42, -9, 0, -114, -262], "mean_distance_from_Si_to_its_3_nearest_O_Å": [1.687, 1.69, 1.694, 1.696, 1.698], "mean_distance_from_Ca_to_its_5_nearest_O_Å": [2.345, 2.354, 2.363, 2.378, 2.395]}, "(+1/0)_between_different_centres_above_the_valence_band_eV": [1.004, 1.029, 1.056, 1.029, 0.997], "(0/-2)_between_different_centres_above_the_valence_band_eV": [5.141, 5.074, 5.009, 4.94, 4.866]}, "uniaxial_stress_along_[1 1 0]_unless_another_is_named": {"strain_%": [-1.0, 0.0, 1.0], "stress_GPa": [-1.86, 0.0, 1.8], "volume_change_per_unit_strain": 0.41, "band_gap_eV": [5.696, 5.685, 5.658], "rise_of_the_valence_top_beyond_its_mean_slope_meV": [5, 0, 8], "charge_+1": {"direction": ["[1 0 -1]", null, "[0 1 -1]"], "change_in_formation_energy_meV": [-64, 0, 10], "the_same_at_the_conduction_band_meV": [-53, 0, -17], "mean_distance_from_Ca_to_its_5_nearest_O_Å": [2.334, 2.339, 2.342], "mean_distance_from_Si_to_its_4_nearest_O_Å": [1.676, 1.677, 1.678]}, "charge_0": {"direction": ["[0 1 1]", null, "[1 0 1]"], "change_in_formation_energy_meV": [-59, 0, -5], "mean_distance_from_Si_to_its_4_nearest_O_Å": [1.68, 1.681, 1.682], "mean_distance_from_Ca_to_its_5_nearest_O_Å": [2.338, 2.343, 2.35]}, "charge_-2": {"direction": ["[1 0 1]", null, "[0 1 1]"], "change_in_formation_energy_meV": [-76, 0, -106], "mean_distance_from_Si_to_its_3_nearest_O_Å": [1.692, 1.694, 1.693], "mean_distance_from_Ca_to_its_5_nearest_O_Å": [2.364, 2.363, 2.367]}, "(+1/0)_between_different_centres_above_the_valence_band_eV": [1.061, 1.056, 1.04], "(0/-2)_between_different_centres_above_the_valence_band_eV": [5.0, 5.009, 4.958]}}, "run_times": ["HSE06 relaxation and search for lower states of the perfect supercell, in the DFT code (160 atoms): 39 s on one H200.", "HSE06 relaxation and search for lower states, in the DFT code, 3 runs (160 atoms): 40 to 45 s each on one H100.", "HSE06 relaxations and searches for lower states under strain of the perfect supercell, in the DFT code, 5 runs (160 atoms): 62 to 134 s each on one H200.", "HSE06 relaxations and searches for lower states under strain of the perfect supercell, in the DFT code, 3 runs (160 atoms): 72 to 123 s each on one H100.", "HSE06 relaxations and searches for lower states under strain, in the DFT code, 3 runs (160 atoms): 279 to 312 s each on one H100.", "DD-r²SCAN relaxation and search for lower states of the perfect supercell, in the DFT code (160 atoms): 51 s on one H200.", "DD-r²SCAN relaxation and search for lower states, in the DFT code, 3 runs (160 atoms): 60 to 65 s each on one H100.", "r²SCAN relaxation and search for lower states of the perfect supercell, in the DFT code (160 atoms): 117 s on 16 vCPUs (AMD EPYC).", "r²SCAN relaxation and search for lower states, in the DFT code, 3 runs (160 atoms): 246 to 480 s each on 16 vCPUs (AMD EPYC 9755, Intel Xeon 6975P-C)."]}